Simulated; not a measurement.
{"material": "P-3m1 Ge₂Sb₂Te₅(0001) on P6₃/mmc GaSe(0001)", "family": "junctions of semiconductors and insulators", "design": {"substrate": "GaSe P6_3/mmc", "film": "Ge2Sb2Te5", "fit": 1}, "method": "One abrupt interface between two stoichiometric slabs in vacuum, at 0 K, with the film strained to the substrate. Indices are on the axes of each space group's standard setting. Each crystal was relaxed beforehand in r²SCAN+rVV10 in VASP. The learned potential PET-MAD ranked its faces and endings, and with D3 chose the arrangement, and but for magnetic metals and some other magnets set the film's thinning and inner displacements and each slab's far face, which DFT holds as they are. r²SCAN+rVV10 in our DFT code (PAW, 480 eV, dipole correction) relaxed up to 6 Å on each side of the interface, and the same atoms of each slab alone, for up to three pairs of endings. The values are those of the pair with the highest work of separation less the cost of its two cuts, which is the potential's less what the bare slabs gain in DFT. Band edges are those of the unstrained bulk crystals in HSE06, plus any spin–orbit shift from r²SCAN in VASP, lined up by the atoms' potentials in each slab's middle, and followed to the interface along any field there.", "check_against_measurements": {"summary": "The valence offsets were compared with published measurements on 103 pairs, whatever face was measured, and the conduction offsets on 40, many of them derived from measured gaps. They were 0.91 and 0.93 eV off (root mean square). Half of the valence offsets were within 0.38 eV, but 19 missed by over 1 eV, and the worst by 3.9 eV. Sorted afterwards, those with a face that is said to be made neutral by a partly filled plane, or with a warning of a field, did no better than predicting no change, and those with a gap of over 6 eV were about 1.2 eV off. The work and the dipole are unchecked. About a fifth of the library was added after this comparison: most of its magnets, ordered alloys and semimetals, every crystal of over 24 atoms, and those with Pr, Nd or a noble gas.", "properties": {"valence offset": {"bar": "missed, with a mean error in a change of 0.92 eV, against a bar of 0.35 and 1.76 for predicting no change", "least_change_taken_as_resolved": "0.95 eV"}, "conduction offset": {"bar": "missed, with a mean error in a change of 0.70 eV, against a bar of 0.35 and 1.42 for predicting no change", "least_change_taken_as_resolved": "0.95 eV"}}}, "warnings": ["Spin–orbit coupling may close or invert Ge₂Sb₂Te₅'s gap, which these edges don't allow for, so they may be out by a few tenths of an eV.", "Ge₂Sb₂Te₅ is a small ordered cell, which stands for a crystal whose mixed atoms are usually disordered. Its gap and band edges may differ from a random one's by a few tenths of an eV.", "Nothing tests how far the two crystals would react in time, or whether this interface could be grown. Other faces, endings or oxygen contents can give very different values."], "substrate": {"formula": "GaSe", "space_group": "P6_3/mmc", "lattice_lengths_A": [3.757, 3.757, 16.024], "face": "(0001)", "cells_in_the_ending": 1, "outer_planes_before_relaxing": "Se, Ga at 1.2 Å", "on_the_relaxed_bare_face": "each element's outermost atom lies at a depth of 0.0 Å for Se and 1.2 Å for Ga", "hse06_gap_eV": 1.79, "r2scan_rvv10_gap_without_spin_orbit_coupling_eV": 1.41, "spin_orbit_coupling_included": true, "bare_ionisation_energy_eV": 5.44, "bare_electron_affinity_eV": 3.64}, "film": {"formula": "Ge2Sb2Te5", "space_group": "P-3m1", "lattice_lengths_A": [4.243, 4.243, 17.33], "face": "(0001)", "cells_in_the_ending": 1, "outer_planes_before_relaxing": "Te, Sb at 1.7 Å", "on_the_relaxed_bare_face": "each element's outermost atom lies at a depth of 0.0 Å for Te, 1.7 Å for Sb and 5.3 Å for Ge", "note": "The lattice lengths are the unstrained crystal's, and the bare levels the strained film's.", "hse06_gap_eV": 0.33, "r2scan_rvv10_gap_without_spin_orbit_coupling_eV": 0.37, "spin_orbit_coupling_included": true, "bare_ionisation_energy_eV": 4.77, "bare_electron_affinity_eV": 4.44}, "fit": "3 cells of Ge₂Sb₂Te₅(0001) on 4 of GaSe(0001), with [01-10] along [11-20], in 48.9 Å² and 102 atoms; the film is strained by +2.2% and +2.2% in the plane and −2.1% along its normal", "values": {"valence_offset_eV": 0.74, "conduction_offset_eV": -0.72, "work_of_separation_J_per_m2": 0.22, "shortest_distance_across_A": 3.74, "interface_dipole_eV": 0.07, "alignment": "straddling (type I), with the lower conduction edge in Ge₂Sb₂Te₅ and the higher valence edge in Ge₂Sb₂Te₅"}, "standard_errors": {}, "definitions": {"valence_offset_eV": "The film's valence edge less the substrate's.", "conduction_offset_eV": "The film's conduction edge less the substrate's.", "work_of_separation_J_per_m2": "The energy to part the interface into two relaxed slabs, with the film still strained.", "shortest_distance_across_A": "The shortest distance between an atom of the substrate and one of the film.", "interface_dipole_eV": "How far joining raises the film's levels against the substrate's, from where a common vacuum level puts them."}, "search": ["the learned potential PET-MAD, with D3's dispersion, relaxed 32 placings, and has a work of separation of 0.23 J/m² for this one", "GaSe ends, before relaxing and in one cell of its face, in Se, Ga at 1.2 Å", "Ge₂Sb₂Te₅ ends, before relaxing and in one cell of its face, in Te, Sb at 1.7 Å"], "other_endings": [], "bonding": "shortest distance across 3.74 Å (Te–Se, the film's atom first); contacts within 1.17 times their covalent radii and 0.7 Å of both atoms' shortest: none", "structure": {"cell_A": [[7.515, 0.0, 0.0], [-3.757, 6.508, 0.0], [0.0, 0.0, 69.12]], "symbols": "Se Ga Ga Se Se Ga Ga Se Se Ga Ga Se Se Ga Ga Se Se Ga Ga Se Se Ga Ga Se Se Ga Ga Se Se Ga Ga Se Se Ga Ga Se Se Ga Ga Se Se Ga Ga Se Se Ga Ga Se Te Sb Te Ge Te Ge Te Sb Te Te Sb Te Ge Te Ge Te Sb Te Te Sb Te Ge Te Ge Te Sb Te Te Sb Te Ge Te Ge Te Sb Te Te Sb Te Ge Te Ge Te Sb Te Te Sb Te Ge Te Ge Te Sb Te", "substrate_atoms": 48, "positions_from_the_learned_potential_A": [[-0.0, 2.17, 6.96], [1.88, 1.09, 8.13], [1.88, 1.08, 10.57], [0.0, 2.17, 11.73], [1.88, 1.08, 14.99], [0.0, 2.17, 16.15], [0.0, 2.17, 18.58], [1.88, 1.08, 19.74], [0.0, 2.17, 23.0], [1.88, 1.08, 24.15], [1.88, 1.08, 26.59], [-0.01, 2.14, 27.75], [-1.88, 5.43, 6.96], [-0.0, 4.34, 8.13], [0.0, 4.34, 10.57], [-1.88, 5.42, 11.73], [0.0, 4.34, 14.99], [-1.88, 5.42, 16.15], [-1.88, 5.42, 18.58], [0.0, 4.34, 19.74], [-1.88, 5.42, 23.0], [0.0, 4.34, 24.16], [0.02, 4.33, 26.6], [-1.85, 5.42, 27.76], [3.76, 2.17, 6.96], [5.63, 1.09, 8.13], [5.64, 1.08, 10.57], [3.76, 2.17, 11.73], [5.64, 1.08, 14.99], [3.76, 2.17, 16.15], [3.76, 2.17, 18.58], [5.64, 1.08, 19.74], [3.76, 2.17, 23.0], [5.63, 1.08, 24.16], [5.62, 1.07, 26.6], [3.75, 2.18, 27.76], [1.88, 5.43, 6.96], [3.76, 4.34, 8.13], [3.76, 4.34, 10.57], [1.88, 5.42, 11.73], [3.76, 4.34, 14.99], [1.88, 5.42, 16.15], [1.88, 5.42, 18.58], [3.76, 4.34, 19.74], [1.88, 5.42, 23.0], [3.76, 4.34, 24.16], [3.76, 4.35, 26.6], [1.88, 5.42, 27.79], [3.11, 3.17, 62.16], [5.61, 3.18, 60.5], [4.37, 1.01, 58.52], [3.11, 3.18, 56.89], [5.62, 3.17, 55.2], [4.36, 1.01, 53.52], [3.12, 3.17, 51.89], [5.62, 3.18, 49.89], [4.37, 1.0, 48.24], [3.11, 3.17, 45.2], [5.61, 3.18, 43.55], [4.36, 1.01, 41.55], [3.11, 3.18, 39.92], [5.62, 3.17, 38.24], [4.36, 1.01, 36.55], [3.13, 3.16, 34.92], [5.62, 3.18, 32.93], [4.39, 0.97, 31.27], [-0.64, 5.34, 62.16], [1.86, 5.35, 60.5], [0.61, 3.17, 58.52], [-0.65, 5.35, 56.89], [1.86, 5.34, 55.2], [0.61, 3.18, 53.52], [-0.64, 5.34, 51.89], [1.86, 5.35, 49.89], [0.62, 3.17, 48.24], [-0.65, 5.34, 45.2], [1.85, 5.35, 43.55], [0.61, 3.18, 41.55], [-0.65, 5.35, 39.92], [1.86, 5.34, 38.24], [0.61, 3.18, 36.55], [-0.66, 5.35, 34.92], [1.87, 5.35, 32.94], [0.64, 3.21, 31.28], [6.87, 1.0, 62.16], [1.86, 1.01, 60.5], [4.37, 5.34, 58.52], [6.86, 1.01, 56.89], [1.86, 1.0, 55.2], [4.36, 5.35, 53.52], [6.87, 1.0, 51.89], [1.86, 1.01, 49.89], [4.37, 5.34, 48.24], [6.87, 1.01, 45.2], [1.85, 1.01, 43.55], [4.36, 5.35, 41.55], [6.86, 1.01, 39.92], [1.86, 1.0, 38.24], [4.36, 5.35, 36.55], [6.88, 1.02, 34.92], [1.87, 1.01, 32.93], [4.33, 5.34, 31.28]], "relaxed_positions_A": [[-0.0, 2.17, 6.96], [1.88, 1.09, 8.13], [1.88, 1.08, 10.57], [0.0, 2.17, 11.73], [1.88, 1.08, 14.99], [0.0, 2.17, 16.15], [0.0, 2.17, 18.58], [1.88, 1.08, 19.74], [0.0, 2.17, 23.0], [1.88, 1.08, 24.15], [1.88, 1.08, 26.59], [-0.01, 2.14, 27.75], [-1.88, 5.43, 6.96], [-0.0, 4.34, 8.13], [0.0, 4.34, 10.57], [-1.88, 5.42, 11.73], [0.0, 4.34, 14.99], [-1.88, 5.42, 16.15], [-1.88, 5.42, 18.58], [0.0, 4.34, 19.74], [-1.88, 5.42, 23.0], [0.0, 4.34, 24.16], [0.02, 4.33, 26.6], [-1.85, 5.42, 27.76], [3.76, 2.17, 6.96], [5.63, 1.09, 8.13], [5.64, 1.08, 10.57], [3.76, 2.17, 11.73], [5.64, 1.08, 14.99], [3.76, 2.17, 16.15], [3.76, 2.17, 18.58], [5.64, 1.08, 19.74], [3.76, 2.17, 23.0], [5.63, 1.08, 24.16], [5.62, 1.07, 26.6], [3.75, 2.18, 27.76], [1.88, 5.43, 6.96], [3.76, 4.34, 8.13], [3.76, 4.34, 10.57], [1.88, 5.42, 11.73], [3.76, 4.34, 14.99], [1.88, 5.42, 16.15], [1.88, 5.42, 18.58], [3.76, 4.34, 19.74], [1.88, 5.42, 23.0], [3.76, 4.34, 24.16], [3.76, 4.35, 26.6], [1.88, 5.42, 27.79], [3.11, 3.17, 62.16], [5.61, 3.18, 60.5], [4.37, 1.01, 58.52], [3.11, 3.18, 56.89], [5.62, 3.17, 55.2], [4.36, 1.01, 53.52], [3.12, 3.17, 51.89], [5.62, 3.18, 49.89], [4.37, 1.0, 48.24], [3.11, 3.17, 45.2], [5.61, 3.18, 43.55], [4.36, 1.01, 41.55], [3.11, 3.18, 39.92], [5.62, 3.17, 38.24], [4.36, 1.01, 36.55], [3.13, 3.16, 34.92], [5.62, 3.18, 32.93], [4.39, 0.97, 31.27], [-0.64, 5.34, 62.16], [1.86, 5.35, 60.5], [0.61, 3.17, 58.52], [-0.65, 5.35, 56.89], [1.86, 5.34, 55.2], [0.61, 3.18, 53.52], [-0.64, 5.34, 51.89], [1.86, 5.35, 49.89], [0.62, 3.17, 48.24], [-0.65, 5.34, 45.2], [1.85, 5.35, 43.55], [0.61, 3.18, 41.55], [-0.65, 5.35, 39.92], [1.86, 5.34, 38.24], [0.61, 3.18, 36.55], [-0.66, 5.35, 34.92], [1.87, 5.35, 32.94], [0.64, 3.21, 31.28], [6.87, 1.0, 62.16], [1.86, 1.01, 60.5], [4.37, 5.34, 58.52], [6.86, 1.01, 56.89], [1.86, 1.0, 55.2], [4.36, 5.35, 53.52], [6.87, 1.0, 51.89], [1.86, 1.01, 49.89], [4.37, 5.34, 48.24], [6.87, 1.01, 45.2], [1.85, 1.01, 43.55], [4.36, 5.35, 41.55], [6.86, 1.01, 39.92], [1.86, 1.0, 38.24], [4.36, 5.35, 36.55], [6.88, 1.02, 34.92], [1.87, 1.01, 32.93], [4.33, 5.34, 31.28]], "largest_force_eV_per_A": 0.075}, "run_times": ["structure search with the learned potential PET-MAD and D3 (102 atoms): 95 s on 16 vCPUs (AMD EPYC).", "r²SCAN+rVV10 potentials and edges of a bulk crystal in our DFT code, 2 runs (8 to 9 atoms): 7 to 9 s each on 16 vCPUs (AMD EPYC, Intel Xeon).", "HSE06 band edges of a bulk crystal in our DFT code, 2 runs (8 to 9 atoms): 7 to 17 s each on 16 vCPUs (AMD EPYC).", "r²SCAN+rVV10 relaxation of a slab in our DFT code, 3 runs (48 to 102 atoms): 52 to 272 s each on 16 vCPUs (AMD EPYC).", "r²SCAN+rVV10 single point of a slab in our DFT code, 3 runs (48 to 102 atoms): 23 to 254 s each on 16 vCPUs (AMD EPYC)."]}